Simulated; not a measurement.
{"film": "amorphous In–Ga oxide (In:Ga = 3:1)", "defect": "an added O₂ molecule", "series": "O₂ molecules in amorphous In–Ga oxide (In:Ga = 3:1), from site to site", "method": "Plane-wave PAW DFT in our DFT code, at the one k-point (¼, ¼, ¼) and at the film's own fixed lattice. r²SCAN found the structures, with the middle of a smooth cutoff at 330 eV in the searches and then at 540 eV. HSE06, DD-PBE0 and HISS are single points at those structures, at 510 eV. DD-PBE0 has 1/ε∞ = 0.255 of exact exchange, by the film's calculated ε∞, and HISS is a double range-separated hybrid. An even number of electrons was relaxed without spin, and then tested for a lower magnetic state in r²SCAN, but not in the hybrids. \"HSE06, relaxed\" is no single point, but has each structure converged again in HSE06. At each charge DFT relaxed starting structures about the site. Where a first round of those gave a form of the wanted sort, with an even number of electrons, a learned potential proposed more. The lowest form of that sort was taken, which needn't be the lowest in the cell. Where hops were searched, it then settled, step by step, into any lower minimum that it reaches with its charge kept, either over less than 0.2 eV or, if that minimum is no hop away, by a way no higher than its lowest hop. The film wasn't annealed about it. The two added O stay bonded: as a molecule at 0, a superoxide at −1 and a peroxide at −2. Unlike other even forms, the molecule was relaxed with spin, as a triplet, and has to keep at least 1.4 of its spin of 2 on its own atoms. Two separate added O may lie lower, and so may the charge −4, as two oxide ions. The first starts lay within about 3.5 Å of the chosen O, and were followed wherever they relaxed to. No dispersion correction was added, which would lower a molecule's energy in the film. Its turning and rattling are treated as harmonic vibrations, which is crude in a wide void. A hop moves the defect by over 1.5 Å, or changes which anions are bonded to each other. It keeps its charge all the way, and in r²SCAN has a barrier back of at least 0.15 eV. Ways on which the charge leaves for a band weren't aimed at, and don't count. A hop may only cross the void that it's in, and leaving that can take several times as much, so the lowest doesn't show how mobile it is. It starts beside its cell's widest void, so the barriers to leaving that are probably higher than those between narrower places. Only the triplet's moves to other voids were aimed at, and at most sites only to those in which the molecule has at least 1.6 of its spin. That shuts out narrow voids, and any where it shares its spin with the film's O. A way counts if it keeps 1.4 at every minimum, though it may have less at a saddle. Splitting, or bonding to the film's O as a singlet, may be easier. A hop's barrier is r²SCAN's highest saddle over the start, with no zero-point energy or correction for images. Where it has several, those within 0.1 eV of that one were tested too, and some lower ones, as where its prefactor is large. Its rate adds the waiting time over any of them that lengthens the wait by a quarter or more in some method. An untested one may still be the slowest. A rate is along that one way, and counts no time in any minimum but the start. A hop's end may fall further. A single hop may be undone, so these aren't the activation energies of diffusion. Climbing-image nudged elastic bands (NEBs) ran towards the likeliest neighbouring minima. A saddle was sought at each hump, and any that converged was relaxed down both sides, until saddles, or NEBs with no hump, joined the two ends, or a few rounds had run. The lowest hops found are given, with each sort of end in turn. Rates are from harmonic transition-state theory with quantum modes and no thermal expansion, times Skodje and Truhlar's tunnelling factor for a parabolic barrier. A prefactor is one saddle's rate divided by exp(−barrier/kT), so it includes the zero-point energy, which the barrier leaves out. Every method's rate has r²SCAN's prefactor, in which any other mode within 15 cm⁻¹ of zero counts as 15. The modes are the whole cell's, at the lower cutoff. Structures and charges are r²SCAN's. A way that was still unjoined after a few rounds of NEBs was dropped, unless those put it under every joined hop, in which case more were run. In, Ga and Zn count as bonded to O, F or N within 2.65, 2.35 and 2.5 Å, and to Cl within 0.35 more. Two anions are bonded within 2.1 Å, or 2.3 with Cl. A metal's count of O leaves out an added O₂. Its bond to O is broken or made if it passes that length by 0.15 Å on both sides.", "film's_making": "The film is modelled by 8 cubic, periodic and stoichiometric cells of 180 atoms, with no surface and no hydrogen of their own. A learned potential cooled each from a melt, at 10 K/ps from 1,900 to 700 K, at no pressure. r²SCAN relaxed the cells to zero pressure, though a cube keeps a shear stress of about 1 GPa, and aged them: it put a vacancy (neutral, and +2) or a proton at each O, or a hydride beside each metal atom, relaxed, undid that and relaxed again, and kept any form that was over 0.04 eV lower with no O–O or metal–metal bond. A wider search can still find lower ones. A sputtered or ALD film isn't made so, and its structure may differ.", "known_errors": "At 14 sites of seven such defects in two compositions, r²SCAN's search was repeated with about twice the starts and paths. Two, of F and Cl in an O's place, found lower starts and hadn't ended. Of the others' 14 lowest barriers, eight stayed within 0.05 eV, and six fell, by 3 to 23%, so a lower hop is often missed. Converged again in cells four times as large, in r²SCAN at the lower cutoff, 13 barriers moved by 0.06 eV (root mean square; 4% of their mean), and one of them by about 20%. Another, which moves 26 atoms, didn't converge there. At the same structures, 94 r²SCAN barriers, none of them O₂'s, differed in VASP by 0.05 eV (root mean square; 4% of their mean), and the oxide ion's by 9%. Against the RPA at the same structures, 131 barriers of F, Cl, N₂ and the oxide ion differed by 8% in r²SCAN, 4% in HSE06, 5% in DD-PBE0 and 14% in HISS (root mean squares, over their mean of 1.3 eV). These defects' prefactors weren't tested, and nor was the harmonic approximation.", "lab_check": "We know of no measured barrier or rate that is surely this defect's, so these values are unchecked.", "cell": {"atoms": "In54 Ga18 O108", "side_Å": 13.36, "film's_density_g/cm³": 6.51}, "site": "cell 2, site 149, an O that was chosen beside its cell's widest void", "charges": [{"charge": "0", "start": {"it_is": "a triplet O₂ molecule", "bonds": ["O–O at 1.210 Å"], "its_anions": [{"atom": "O", "its_metals_(and_how_many_O_each_has)": "none", "Bader_charge_e": -0.04, "spin": 0.91}, {"atom": "O", "its_metals_(and_how_many_O_each_has)": "none", "Bader_charge_e": -0.09, "spin": 0.89}]}, "other_charges'_lowest_forms,_with_electrons_at_the_conduction_edge": {"−1": {"away_Å": 0.8, "over_this_start,_with_that_move_but_no_barrier_eV": {"r²SCAN": -0.36, "HSE06": -0.62, "DD-PBE0": -0.95, "HISS": -1.24, "HSE06, relaxed": -0.61}}, "−2": {"away_Å": 1.5, "over_this_start,_with_that_move_but_no_barrier_eV": {"r²SCAN": -0.27, "HSE06": -0.71, "DD-PBE0": -1.37, "HISS": -1.86, "HSE06, relaxed": -0.74}}}, "search": "12 relaxations at neighbouring places, 6 NEBs and 4 saddles, some of which may be the same", "hops": [{"hop": "O₂ moves to another place", "its_move_Å": 4.56, "saddles_on_the_way": 1, "film's_change": {"furthest_move": "O by 4.77 Å", "move_over_0.5_Å": "4 O", "bonds_made": "1 In–O"}, "saddle": {"its_unstable_mode_moves_most": "O", "bonds": ["O–O at 1.244 Å"], "its_anions": [{"atom": "O", "its_metals_(and_how_many_O_each_has)": "In at 2.29 Å (5 O)", "Bader_charge_e": -0.23, "spin": 0.71}, {"atom": "O", "its_metals_(and_how_many_O_each_has)": "In at 2.57 Å (5 O)", "Bader_charge_e": -0.04, "spin": 0.93}], "moving_O's_metals": "In at 2.29 Å (5 O)", "atoms_within_3.5_Å_of_the_moving_O_xyz": "O 0.00 0.00 0.00; O 1.05 0.45 0.49; In 1.14 -0.29 -1.97; O -1.56 0.16 1.86; O -0.12 -1.95 -2.08; O -2.20 1.89 -0.28; O 2.48 -1.34 -0.83; In -2.95 -0.05 0.33; In -1.13 2.25 1.65; O 0.83 2.72 1.02; O -0.67 0.65 -2.88; In -0.13 -0.89 2.96; O 1.98 -0.58 2.43; O 2.05 1.60 -1.92; Ga -1.57 1.98 -2.05; O 0.26 -2.74 1.80; In 2.22 -2.30 0.99; O -2.98 -1.26 -1.28", "imaginary_wavenumber_cm⁻¹": 77}, "end": {"it_is": "a triplet O₂ molecule", "bonds": ["O–O at 1.236 Å"], "its_anions": [{"atom": "O", "its_metals_(and_how_many_O_each_has)": "none", "Bader_charge_e": 0.0, "spin": 0.96}, {"atom": "O", "its_metals_(and_how_many_O_each_has)": "In at 2.29 Å (5 O)", "Bader_charge_e": -0.23, "spin": 0.7}]}, "end_over_the_start_eV": {"r²SCAN": 0.69, "HSE06": 0.83, "DD-PBE0": 0.83, "HISS": 0.88, "HSE06, relaxed": 0.84}, "barrier_eV": {"r²SCAN": 1.12, "HSE06": 1.25, "DD-PBE0": 1.25, "HISS": 1.28, "HSE06, relaxed": 1.31}, "barrier's_range_across_methods": {"eV": 0.18, "percent_of_their_mean": 15}, "zero-point_change_eV": 0.01, "rates": {"100 °C": {"prefactor_THz": 2.0, "log10_of_the_rate_per_second": {"r²SCAN": -2.9, "HSE06": -4.5, "DD-PBE0": -4.6, "HISS": -5.0, "HSE06, relaxed": -5.4}, "range_in_decades": 2.5}, "250 °C": {"prefactor_THz": 2.0, "log10_of_the_rate_per_second": {"r²SCAN": 1.5, "HSE06": 0.3, "DD-PBE0": 0.3, "HISS": -0.1, "HSE06, relaxed": -0.3}, "range_in_decades": 1.8}, "400 °C": {"prefactor_THz": 2.0, "log10_of_the_rate_per_second": {"r²SCAN": 3.9, "HSE06": 3.0, "DD-PBE0": 2.9, "HISS": 2.7, "HSE06, relaxed": 2.5}, "range_in_decades": 1.4}}}], "notes": ["In r²SCAN, HSE06, DD-PBE0, HISS and relaxed HSE06, another charge's lowest form lies under the top of every hop that was found, so it may sooner change its charge in a film that has free electrons. Doing so in place may take more."]}], "note_on_the_runs": "A run of rough relaxations has up to four, with the time of all and the steps of the longest.", "run_times": ["rough r²SCAN relaxations of a search, in our DFT code, 3 runs (182 atoms): 962 to 1,406 s each on 8 vCPUs (AMD EPYC).", "rough r²SCAN bands, with their saddles and descents, in our DFT code, 6 runs (182 atoms): 2,469 to 17,947 s each on 8 vCPUs (AMD EPYC, Intel Xeon).", "r²SCAN saddle search and single point, in our DFT code (182 atoms): 1,177 s on 16 vCPUs (Intel Xeon).", "single points in HSE06, DD-PBE0, HISS, with the search for lower states, in our DFT code, 2 runs (182 atoms): 187 to 307 s each on one H100.", "HSE06 saddle search and single point, in our DFT code (182 atoms): 135 s on one H100.", "r²SCAN relaxation and single point, in our DFT code (182 atoms): 1,242 s on 16 vCPUs (Intel Xeon).", "HSE06 relaxation and single point, in our DFT code (182 atoms): 91 s on one H100.", "the whole cell's rough r²SCAN force constants, by finite differences, in our DFT code, 2 runs (182 atoms): 401 to 423 s each on one H100."]}